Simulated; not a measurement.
{"formula": "K2RuTe3O12", "space_group": "R-3m", "property": "a calculation that gave no result", "of": {"calculation": "magnetocrystalline anisotropy", "settings": {"functional": "r2SCAN", "self-consistent": false}}, "method": {"name": "magnetocrystalline anisotropy, for the crystal as relaxed in r²SCAN", "program": "dft"}, "notes": ["The remaining notes are on the crystal's structure and ground state.", "The magnetic orders were compared without spin–orbit coupling, which is strong on Ru, and can change which is lowest.", "r²SCAN can choose the wrong magnetic order, or give one to a crystal that really has none."], "caution": "The crystal's structure or ground state is in some doubt; see the notes after the results.", "structure": {"cell": {"a": 7.216, "c": 17.121}, "sites": [["K", "6c", 0, 0, 0.3699], ["Ru", "3a", 0, 0, 0], ["Te", "9d", 0.5, 0, 0.5], ["O", "18h", 0.1312, 0.8688, 0.1903], ["O", "18h", 0.1356, 0.8644, 0.9414]], "relaxed_in": "r²SCAN", "starting_structure": "a guess, made by putting other elements into another crystal's structure, and relaxing or resizing it with learned potentials"}, "ground_state": {"method": "r²SCAN", "program": "dft", "energy_above_hull_meV_per_atom": 0, "magnetic_order": "antiferromagnetic"}, "notes_on_the_results": {"notes": ["The anisotropy is not settled, since the spins' response to spin–orbit coupling could not be solved in second variation. Self-consistent runs, which don't need that response, weren't made.", "The remaining notes are on the crystal's structure and ground state.", "Without a U, the gap in r²SCAN of a compound with moments on an open d shell can be several times too narrow."]}, "run_times": {"this_calculation": ["r²SCAN single point with force-theorem magnetic anisotropy, stopped by an error (36 atoms, 32 k-points, spin-polarised): 69 s on 16 vCPUs (Intel Xeon).", "r²SCAN single point (36 atoms, 32 k-points, spin-polarised): 16 s on 16 vCPUs (AMD EPYC).", "pymatgen, Ewald sums of magnetic dipoles: 1 s on 4 vCPUs (AMD EPYC).", "Together these used 23 vCPU-minutes."]}}